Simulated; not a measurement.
{"property": "nucleation of a metal on a surface: a small cluster, flat against heaped", "metal": "Ag", "atoms": 6, "substrate": "bare α-Al₂O₃(0001)", "series": ["Ag clusters on bare α-Al₂O₃(0001), by the number of atoms", "Clusters of 6 atoms on bare α-Al₂O₃(0001), by the metal", "Clusters of 6 Ag atoms, by the substrate"], "slab": "The slab was cut from the bulk crystal, with 4 Al–O₃–Al layers, of which the lowest is held. Its back is bare and relaxed. Its cell has 140 atoms.", "method": "Plane-wave PAW DFT, with a dipole correction, a 2×2 k-mesh and 0.03 eV of Gaussian smearing, from which the energies are extrapolated to none. r²SCAN+rVV10 (cutoff 570 eV) chose the structures. PBEsol (510 eV) and rev-vdW-DF2 (510 eV) relaxed those again wherever they give a value, with no wider search. All are on r²SCAN+rVV10's lattice. HSE06+D3(BJ) (510 eV) gives single points on r²SCAN+rVV10's structures. In the DFT code each final energy had a search for lower electronic states with collinear spins, which doesn't try every magnetic order. There is no spin–orbit, zero-point or thermal term, and no vibrations were calculated. The free atom is in each method's lowest state, which needn't be the real atom's.", "search": "The learned potentials PET-MAD-S v1.6.0 and PET-OMat-S v1.0.0 (with D3) and a third one relaxed 490 random, grown and altered starts, and any that split or came within 4.3 Å of its periodic image was dropped. r²SCAN+rVV10 at 450 eV on a 1×1 k-mesh shifted off Γ began to relax 20 of their low structures, and went on with 7, of which 3 had the full settings. A potential also chose some of the relaxations' steps, but every structure here ends on DFT's own forces (at most 0.06 eV/Å, or 0.08 in the other relaxed methods).", "definitions": "A cluster is heaped if an atom sits on top of others, or stands over 1.2 Å above one and clearly further from the slab, so an upright one counts. Any other is called flat, and can be tilted, puckered or even three-dimensional. Either may be a saddle. One under which a bond of the slab has parted counts apart, as reacted. Reactions, alloying and defects weren't searched for. But for their difference, the energies are of the lower of flat and heaped, and a positive binding is a gain.", "known_errors": "This method missed our own marks against measurements. In r²SCAN+rVV10, dimers' binding on metals had a median error of 47% (0.09 eV; always guessing the measured median gives 34%), too strong in 6 of 14, with the right sign in 10 of 11 changes over 0.1 eV. Lone atoms' binding, nearly all on metals, had a median error of 26% (0.53 eV; always guessing the measured median gives 15%), too strong in 21 of 26, with the right sign in 48 of 62 changes over 0.1 eV. Whether the flat cluster of six is the lower gave the observed wetting in 50 of 59 pairs, and wrongly said 'wets' in 9 and 'does not wet' in 0, while guessing that metals alone are wetted gets 50. No nitride, silica or passivated face was among these. A search of twice the effort from another seed, on 25 random pairs of this sort, ended over 0.1 eV lower for 8 of 129 structures and as much higher for 1 (by at most 1.2 eV, or 11% of that one's binding against free atoms). It found 6 forms that the first hadn't, and missed 3. With a denser mesh (and a metal one layer thicker) or a wider sheet, the binding per atom of 12 clusters of four against free atoms moved by at most 0.09 eV (2%). Heaped less flat moved by at most 0.11 eV (10% of its mean size), but for one case whose new search missed the lowest heap, by 2.0 eV.", "note": "Its flat form's atoms differ in height by 1.2 Å, so that form isn't a level layer.", "energies_eV": {"heaped less flat, for the whole cluster (positive if flat is lower)": {"r²SCAN+rVV10": 0.37, "PBEsol": 0.45, "rev-vdW-DF2": 0.45, "HSE06+D3(BJ)": 0.55}, "binding per atom, against lone adatoms": {"r²SCAN+rVV10": 1.33, "PBEsol": 1.47, "rev-vdW-DF2": 1.31, "HSE06+D3(BJ)": 1.33}, "binding of the last atom, against a lone adatom": {"r²SCAN+rVV10": 2.07, "PBEsol": 2.3, "rev-vdW-DF2": 2.09}, "energy per atom over the bulk metal": {"r²SCAN+rVV10": 0.95, "PBEsol": 0.94, "rev-vdW-DF2": 0.8}, "binding per atom, against free atoms": {"r²SCAN+rVV10": 2.22, "PBEsol": 2.15, "rev-vdW-DF2": 1.96, "HSE06+D3(BJ)": 2.08}, "binding against two clusters, of 4 and 2 atoms": {"r²SCAN+rVV10": 1.47, "PBEsol": 1.41, "rev-vdW-DF2": 1.27, "HSE06+D3(BJ)": 1.24}, "binding against two clusters, of 3 and 3 atoms": {"r²SCAN+rVV10": 2.53, "PBEsol": 2.6, "rev-vdW-DF2": 2.33}}, "agreement_on_the_sign": {"heaped less flat, for the whole cluster (positive if flat is lower)": "all 4 methods agree", "binding per atom, against lone adatoms": "all 4 methods agree"}, "structures_in_r²SCAN+rVV10": {"surface_cell_ang": [[12.58, 0.0], [-6.29, 10.89]], "flat": {"shape": "three-dimensional", "raised_atoms": 0, "distances_between_neighbours_ang": [2.68, 2.68, 2.73, 2.74, 2.77, 2.77, 2.78, 2.8, 2.81], "each_atom's_nearest_in_the_slab_ang": ["O 2.76, O 2.99, O 3.08", "Al 2.63", "O 2.48, O 2.49, O 2.49", "Al 2.62", "Al 2.62", "O 2.47, O 2.49, O 2.50"], "heights_over_the_clean_slab's_highest_atom_but_H_ang": [2.28, 3.0, 1.82, 2.99, 2.96, 1.81], "largest_move_of_a_slab_atom_but_H_ang": 0.47, "bader_charge_e": -0.02, "atoms'_Hirshfeld_moments_muB": [0.0, 0.0, 0.0, 0.0, 0.0, 0.0], "moment_of_the_cell_muB": 0.0, "highest_filled_and_lowest_empty_level_on_the_mesh_from_the_vacuum_eV": [-4.68, -2.65], "binding_within_the_cluster_lifted_off_and_frozen_eV": 8.77, "binding_of_that_frozen_cluster_to_the_slab_eV": 4.56, "distance_to_its_periodic_image_ang": 7.4, "atoms_from_its_middle_ang": ["Ag -0.44 0.52 -0.20", "Ag 0.83 2.77 0.52", "Ag -1.15 -2.17 -0.66", "Ag -2.86 -0.39 0.51", "Ag 1.31 -1.52 0.49", "Ag 2.31 0.79 -0.67"], "nearest_slab_atoms_ang": ["O 3.77 0.29 -2.60", "O -1.44 -0.78 -2.70", "O 2.12 2.27 -2.65", "O 0.22 -2.80 -2.64", "O -2.32 -3.21 -2.59", "O 1.23 -0.18 -2.70", "Al 1.51 -1.78 -2.11", "Al -2.97 -0.20 -2.10", "Al 0.59 2.88 -2.09", "O -0.65 1.81 -2.63", "Al 2.37 0.79 -3.83", "Al -1.18 -2.26 -3.82", "Al -0.29 0.31 -3.55"]}, "heaped": {"shape": "three-dimensional", "raised_atoms": 1, "distances_between_neighbours_ang": [2.65, 2.66, 2.67, 2.67, 2.7, 2.7, 2.86, 2.86, 3.0, 3.05], "each_atom's_nearest_in_the_slab_ang": ["O 2.43, O 2.52, O 2.60", "O 2.32, O 2.54", "O 4.35", "Al 2.64", "Al 2.66", "O 2.28"], "heights_over_the_clean_slab's_highest_atom_but_H_ang": [1.84, 1.84, 4.05, 2.98, 2.97, 1.91], "largest_move_of_a_slab_atom_but_H_ang": 0.75, "bader_charge_e": 0.04, "atoms'_Hirshfeld_moments_muB": [0.0, 0.0, 0.0, 0.0, 0.0, 0.0], "moment_of_the_cell_muB": 0.0, "highest_filled_and_lowest_empty_level_on_the_mesh_from_the_vacuum_eV": [-4.73, -3.03], "binding_within_the_cluster_lifted_off_and_frozen_eV": 8.62, "binding_of_that_frozen_cluster_to_the_slab_eV": 4.34, "distance_to_its_periodic_image_ang": 8.1, "atoms_from_its_middle_ang": ["Ag -0.82 -2.61 -0.76", "Ag 1.87 1.05 -0.76", "Ag 0.42 1.22 1.45", "Ag -1.70 -0.36 0.38", "Ag 1.20 -1.31 0.37", "Ag -0.97 2.00 -0.69"], "nearest_slab_atoms_ang": ["O -0.28 1.58 -2.83", "O 2.51 2.02 -2.76", "O -1.97 -3.49 -2.72", "O 0.60 -3.05 -2.79", "O 1.60 -0.42 -2.80", "O -1.11 -1.06 -2.84", "Al -2.59 -0.49 -2.10", "Al 1.84 -2.01 -2.11", "O -1.94 3.58 -2.69", "O -2.86 1.12 -2.74", "Al 0.98 2.67 -3.34", "O 4.16 0.02 -2.71", "Al -0.81 -2.52 -3.95", "Al -1.74 2.05 -3.90", "Al 2.79 0.52 -3.90", "Al -1.72 -5.16 -2.72"]}}, "states_in_HSE06+D3(BJ)": {"flat": {"moment_of_the_cell_muB": 0.0, "highest_filled_and_lowest_empty_level_on_the_mesh_from_the_vacuum_eV": [-4.8, -2.33]}, "heaped": {"moment_of_the_cell_muB": 0.0, "highest_filled_and_lowest_empty_level_on_the_mesh_from_the_vacuum_eV": [-4.8, -2.73]}, "clean slab": {"band_edges_from_the_vacuum_on_a_3x3_mesh_through_Gamma_eV": [-7.36, -1.19]}, "D3's_part_of_heaped_less_flat_which_can_jump_with_coordination_eV": 0.05}, "lone_adatom": {"binding_against_the_free_atom_eV": {"r²SCAN+rVV10": 0.89, "PBEsol": 0.67, "rev-vdW-DF2": 0.65, "HSE06+D3(BJ)": 0.74}, "in_r²SCAN+rVV10": {"each_atom's_nearest_in_the_slab_ang": ["O 2.46, O 2.50, Al 2.63"], "heights_over_the_clean_slab's_highest_atom_but_H_ang": [1.96], "largest_move_of_a_slab_atom_but_H_ang": 0.31, "bader_charge_e": 0.03, "atoms'_Hirshfeld_moments_muB": [0.6], "moment_of_the_cell_muB": 1.0, "highest_filled_and_lowest_empty_level_on_the_mesh_from_the_vacuum_eV": [-4.59, -3.28]}}, "free_atom's_unpaired_electrons": {"r²SCAN+rVV10": 1.0, "PBEsol": 1.0, "rev-vdW-DF2": 1.0, "HSE06+D3(BJ)": 1.0}, "bulk_metal_cohesive_energy_eV": {"r²SCAN+rVV10": 3.17, "PBEsol": 3.09, "rev-vdW-DF2": 2.77}, "clean_slab_in_r²SCAN+rVV10": {"band_edges_from_the_vacuum_on_a_3x3_mesh_through_Gamma_eV": [-6.64, -1.28]}, "other_runs": "Those of the lone adatom, the clean slab and the other references are in this pair's record of two atoms, and each smaller cluster's in its own.", "run_times": ["relaxations with a learned potential, and not DFT, 5 runs (146 atoms): 1 to 33 s each on one shared H100.", "search for a cluster's structures on the learned potential PET-MAD-S v1.6.0 (146 atoms): 762 s on 8 vCPUs (AMD EPYC).", "search for a cluster's structures on the learned potential PET-OMat-S v1.0.0 (146 atoms): 974 s on 8 vCPUs (AMD EPYC).", "r²SCAN+rVV10 points of a first look at a cluster, in the DFT code, 10 runs (146 atoms): 85 to 99 s each on 8 vCPUs (AMD EPYC).", "r²SCAN+rVV10 points of a first look at a cluster (first steps chosen on PET-OMat-S v1.0.0, corrected to them), in the DFT code, 5 runs (146 atoms): 91 to 102 s each on 8 vCPUs (AMD EPYC).", "r²SCAN+rVV10 points of a first look at a cluster (first steps chosen on PET-MAD-S v1.6.0, corrected to them), in the DFT code, 5 runs (146 atoms): 99 to 136 s each on 8 vCPUs (AMD EPYC).", "r²SCAN+rVV10 points that relax a cluster, in the DFT code, 5 runs (146 atoms): 29 to 36 s each on 8 vCPUs (AMD EPYC).", "r²SCAN+rVV10 points that relax a cluster (first steps chosen on PET-OMat-S v1.0.0, corrected to them), in the DFT code, 2 runs (146 atoms): 37 to 60 s each on 8 vCPUs (AMD EPYC).", "r²SCAN+rVV10 points that relax a cluster, with the search for lower states, in the DFT code, 3 runs (146 atoms): 387 to 426 s each on 16 vCPUs (AMD EPYC).", "PBEsol points that relax a cluster, with the search for lower states, in the DFT code, 2 runs (146 atoms): 216 to 339 s each on 16 vCPUs (Intel Xeon).", "rev-vdW-DF2 points that relax a cluster, with the search for lower states, in the DFT code, 2 runs (146 atoms): 146 to 240 s each on 16 vCPUs (AMD EPYC).", "HSE06+D3(BJ) single point of a cluster on its slab, with the search for lower states, in the DFT code, 2 runs (146 atoms): 53 to 58 s each on one H200.", "r²SCAN+rVV10 single points of a cluster lifted off its slab, with the search for lower states, in the DFT code, 2 runs (6 atoms): 63 to 66 s each on 8 vCPUs (AMD EPYC)."]}